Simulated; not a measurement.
{"material": "Pm-3m HoRh(110) on R-3m KErS₂(10-14)", "family": "metals on semiconductors and insulators", "design": {"substrate": "KErS2", "film": "HoRh", "fit": 1}, "method": "One abrupt interface between two stoichiometric slabs in vacuum, at 0 K, with the film strained to the substrate. Indices are on the axes of each space group's standard setting. Each crystal was relaxed beforehand in r²SCAN+rVV10 in VASP. The learned potential PET-MAD ranked its faces and endings, and with D3 chose the arrangement, and but for magnetic metals and some other magnets set the film's thinning and inner displacements and each slab's far face, which DFT holds as they are. r²SCAN+rVV10 in our DFT code (PAW, 480 eV, dipole correction) relaxed up to 6 Å on each side of the interface, and the same atoms of each slab alone, for up to three pairs of endings. The values are those of the pair with the highest work of separation less the cost of its two cuts, which is the potential's less what the bare slabs gain in DFT. Band edges are those of the unstrained bulk crystals in HSE06, plus any spin–orbit shift from r²SCAN in VASP, lined up by the atoms' potentials in each slab's middle, and followed to the interface along any field there.", "check_against_measurements": {"summary": "The barriers were compared with published measurements on 249 pairs, whatever face was measured and with a pair's two barriers related by its measured gap, and were 0.45 eV off for electrons and 0.53 for holes (root mean square), with the largest misses on wide gaps. Their differences between two substrates under one metal beat predicting none, though for electrons only narrowly without the gaps of over 5 eV, but those between two metals on one substrate didn't: they were 0.44 eV off against 0.38, though 70% of those measured at 0.2 eV or more had the right sign. The works were compared with those of 62 pairs, mostly from liquid drops on ceramics or glass and then raised by 28% (the median by which the solid metals' calculated surface energies exceed their liquids' measured surface tensions), and were 0.76 J/m² too high on average, most of all on nitrides, SiC and diamond, and their differences were worse than predicting none (1.04 against 0.54 J/m²). The dipole is unchecked. Where two metals' barriers were calculated to differ by 0.65 eV or more, the measured difference was typically a third of that, so a ranking of metals is the calculation's, and may not hold in real contacts. The 25 electron barriers that were calculated at 0.6 eV or less, with 1.5 eV or more for holes, were 0.5 eV too low on average. About a fifth of the library was added after this comparison: most of its magnets, ordered alloys and semimetals, every crystal of over 24 atoms, and those with Pr, Nd or a noble gas. Eleven electron barriers with those metals, seven of them Cr's, were then 0.77 eV off, or 0.43 without Cr on BN, which was 2.2 eV too low. Three more were stopped unfinished.", "properties": {"electron barrier": {"bar": "missed, with an error in a change of substrate of 0.63 eV, against a bar of 0.40 and 1.31 for predicting no change", "least_change_taken_as_resolved": "0.65 eV"}, "hole barrier": {"bar": "missed, with an error in a change of substrate of 0.80 eV, against a bar of 0.40 and 1.71 for predicting no change", "least_change_taken_as_resolved": "0.8 eV"}}, "failed": {"a barrier's change between two metals on one substrate": "an error of 0.44 eV, against a bar of 0.40 and 0.38 for predicting no change", "work of separation": "an error in a change of 1.04 J/m², against a bar of 0.45 and 0.54 for predicting no change"}}, "known_limit": "Against measurements of liquid metals on crystals with a gap, this method's works of separation did worse than predicting no change. They are those of ideal, clean faces, and can be many times the measured ones, above all on diamond, SiC and nitrides. Where our DFT code holds a lanthanide's 4f shell in the core, it uses pslibrary's PAW files with an added f projector. That projector was set by agreement with VASP, so a repeat in VASP isn't wholly independent.", "warnings": ["The 4f electrons of Ho and Er are held in the core, as for a trivalent atom, by pslibrary's PAW files with an added f projector that was set by agreement with VASP.", "Nothing tests how far the two crystals would react in time, or whether this interface could be grown. Other faces, endings or oxygen contents can give very different values."], "caution": "Some of these results are doubtful; see the notes after them.", "substrate": {"formula": "KErS2", "space_group": "R-3m", "lattice_lengths_A": [3.98, 3.98, 21.797], "face": "(10-14)", "cells_in_the_ending": 1, "outer_planes_before_relaxing": "KErS, S at 0.4 Å, KErS at 3.0 Å", "on_the_relaxed_bare_face": "each element's outermost atom lies at a depth of 0.0 Å for K, 0.0 Å for S and 0.4 Å for Er", "hse06_gap_eV": 3.2, "r2scan_rvv10_gap_without_spin_orbit_coupling_eV": 2.67, "spin_orbit_coupling_included": true, "bare_ionisation_energy_eV": 5.35, "bare_electron_affinity_eV": 2.15}, "film": {"formula": "HoRh", "space_group": "Pm-3m", "lattice_lengths_A": [3.374, 3.374, 3.374], "face": "(110)", "cells_in_the_ending": 1, "outer_planes_before_relaxing": "HoRh, HoRh at 2.4 Å", "on_the_relaxed_bare_face": "each element's outermost atom lies at a depth of 0.0 Å for Ho and 0.2 Å for Rh", "note": "The lattice lengths are the unstrained crystal's, and the bare levels the strained film's.", "bare_work_function_eV": 3.69}, "fit": "6 cells of HoRh(110) on 3 of KErS₂(10-14), with [1-12] along [20-2-1], in 102.6 Å² and 144 atoms; the film is strained by +4.0% and +2.1% in the plane and −3.1% along its normal", "values": {"electron_barrier_eV": 0.22, "hole_barrier_eV": 2.98, "work_of_separation_J_per_m2": 1.03, "shortest_distance_across_A": 2.42, "interface_dipole_eV": 1.32}, "standard_errors": {"electron_barrier_eV": 0.2, "hole_barrier_eV": 0.2, "interface_dipole_eV": 0.2}, "definitions": {"electron_barrier_eV": "The substrate's conduction edge less the Fermi level.", "hole_barrier_eV": "The Fermi level less the substrate's valence edge.", "work_of_separation_J_per_m2": "The energy to part the interface into two relaxed slabs, with the film still strained.", "shortest_distance_across_A": "The shortest distance between an atom of the substrate and one of the film.", "interface_dipole_eV": "How far joining raises the film's levels against the substrate's, from where a common vacuum level puts them.", "standard_errors": "Rough allowances for tied endings, a field in a slab, charge in r²SCAN's bands or a semimetal's gap on the k-mesh. They aren't statistical, and leave out the method's own error."}, "search": ["the learned potential PET-MAD, with D3's dispersion, relaxed 32 placings, and has a work of separation of 1.09 J/m² for this one", "KErS₂ ends, before relaxing and in one cell of its face, in KErS, S at 0.4 Å, KErS at 3.0 Å", "HoRh ends, before relaxing and in one cell of its face, in HoRh, HoRh at 2.4 Å", "the potential has no spin, and was given Y in place of Er and Y in place of Ho"], "other_endings": [], "bonding": "shortest distance across 2.42 Å (Rh–S, the film's atom first); contacts within 1.17 times their covalent radii and 0.7 Å of both atoms' shortest: Rh–S 2.9 per nm² at 2.42–2.64 Å, Ho–S 6.8 per nm² at 2.74–3.22 Å, Rh–Er 2.9 per nm² at 2.86–3.06 Å, Rh–K 1.9 per nm² at 3.16–3.31 Å, Ho–K 2.9 per nm² at 3.16–3.63 Å, Ho–Er 3.9 per nm² at 3.25–3.54 Å", "structure": {"cell_A": [[0.0, 8.597, 0.0], [-11.939, 0.0, 0.0], [0.0, 0.0, 43.2]], "symbols": "S K Er S S K Er S S K Er S S K Er S S K Er S S K Er S S K Er S S K Er S S K Er S S K Er S S K Er S S K Er S S K Er S S K Er S S K Er S S K Er S S K Er S S K Er S S K Er S S K Er S S K Er S Ho Rh Ho Rh Ho Rh Ho Rh Ho Rh Ho Rh Ho Rh Ho Rh Ho Rh Ho Rh Ho Rh Ho Rh Ho Rh Ho Rh Ho Rh Ho Rh Ho Rh Ho Rh Ho Rh Ho Rh Ho Rh Ho Rh Ho Rh Ho Rh Ho Rh Ho Rh Ho Rh Ho Rh Ho Rh Ho Rh", "substrate_atoms": 84, "positions_from_the_learned_potential_A": [[-5.97, 8.5, 6.6], [-7.95, 6.03, 6.61], [-7.96, 1.64, 7.0], [-5.97, 3.56, 6.96], [-7.96, 1.76, 9.65], [-5.97, 7.91, 9.72], [-5.97, 3.68, 9.71], [-7.96, 5.53, 9.89], [-5.97, 3.67, 12.5], [-7.96, 1.23, 12.68], [-7.96, 5.53, 12.68], [-5.97, 7.38, 12.87], [-7.96, 5.51, 15.41], [-5.97, 3.07, 15.6], [-5.97, 7.37, 15.6], [-7.96, 0.63, 15.78], [-5.97, 7.36, 18.32], [-7.96, 4.91, 18.51], [-7.96, 0.61, 18.51], [-5.97, 2.47, 18.69], [-7.96, 0.6, 21.29], [-5.94, 6.81, 21.46], [-5.99, 2.43, 21.38], [-7.88, 4.38, 21.58], [-6.15, 2.42, 24.79], [-8.12, 8.59, 24.28], [-7.95, 4.59, 24.27], [-5.9, 6.35, 24.96], [-1.99, 8.5, 6.6], [-3.97, 6.03, 6.61], [-3.98, 1.64, 7.0], [-1.99, 3.56, 6.96], [-3.98, 1.76, 9.65], [-1.99, 7.91, 9.72], [-1.99, 3.68, 9.71], [-3.98, 5.53, 9.89], [-1.99, 3.67, 12.5], [-3.98, 1.23, 12.68], [-3.98, 5.53, 12.68], [-1.99, 7.38, 12.87], [-3.98, 5.51, 15.41], [-1.99, 3.07, 15.6], [-1.99, 7.37, 15.6], [-3.98, 0.63, 15.78], [-1.99, 7.36, 18.32], [-3.98, 4.91, 18.51], [-3.98, 0.61, 18.51], [-1.99, 2.47, 18.69], [-3.99, 0.6, 21.32], [-1.98, 6.74, 21.49], [-1.97, 2.49, 21.44], [-4.04, 4.33, 21.67], [-2.0, 2.43, 24.23], [-3.79, 0.02, 24.34], [-4.11, 4.16, 24.38], [-2.13, 5.91, 25.05], [-9.95, 8.5, 6.6], [-11.93, 6.03, 6.61], [-11.94, 1.64, 7.0], [-9.95, 3.56, 6.96], [-11.94, 1.76, 9.65], [-9.95, 7.91, 9.72], [-9.95, 3.68, 9.71], [-0.0, 5.53, 9.89], [-9.95, 3.67, 12.5], [-11.94, 1.23, 12.68], [-11.94, 5.53, 12.68], [-9.95, 7.38, 12.87], [-11.94, 5.51, 15.41], [-9.95, 3.07, 15.6], [-9.95, 7.37, 15.6], [-11.94, 0.63, 15.78], [-9.95, 7.36, 18.32], [-11.94, 4.91, 18.51], [-11.94, 0.61, 18.51], [-9.95, 2.47, 18.69], [-11.93, 0.6, 21.29], [-9.97, 6.75, 21.31], [-9.95, 2.51, 21.47], [-0.02, 4.34, 21.69], [-9.76, 2.55, 24.26], [-11.89, 0.05, 24.21], [-11.87, 4.26, 24.55], [-10.03, 6.25, 24.3], [-0.13, 0.22, 36.6], [-11.08, 3.08, 36.35], [-10.08, 1.65, 34.2], [-1.13, 1.65, 34.28], [-0.13, 0.22, 31.86], [-11.08, 3.08, 31.86], [-10.06, 1.68, 29.58], [-1.13, 1.69, 29.52], [-0.1, 0.27, 27.38], [-11.16, 3.25, 27.25], [-6.1, 0.22, 36.6], [-5.11, 3.08, 36.35], [-4.11, 1.65, 34.2], [-7.1, 1.65, 34.28], [-6.1, 0.22, 31.86], [-5.11, 3.08, 31.86], [-4.13, 1.68, 29.52], [-7.07, 1.63, 29.42], [-6.07, 0.21, 27.12], [-5.0, 3.14, 27.09], [-2.12, 3.08, 36.6], [-1.13, 5.95, 36.35], [-0.13, 4.52, 34.2], [-3.12, 4.51, 34.28], [-2.12, 3.08, 31.86], [-1.13, 5.95, 31.86], [-0.13, 4.54, 29.47], [-3.14, 4.5, 29.44], [-2.13, 3.01, 27.09], [-0.98, 6.14, 27.21], [-8.09, 3.08, 36.6], [-7.1, 5.95, 36.35], [-6.1, 4.52, 34.2], [-9.09, 4.51, 34.28], [-8.09, 3.08, 31.86], [-7.1, 5.95, 31.86], [-6.11, 4.48, 29.44], [-9.04, 4.5, 29.43], [-8.21, 2.92, 27.09], [-7.15, 5.71, 27.1], [-4.11, 5.95, 36.6], [-3.12, 0.22, 36.35], [-2.12, 7.38, 34.2], [-5.11, 7.38, 34.28], [-4.11, 5.95, 31.86], [-3.12, 0.22, 31.86], [-2.13, 7.38, 29.58], [-5.14, 7.39, 29.46], [-4.04, 6.03, 27.18], [-3.11, 0.22, 27.48], [-10.08, 5.95, 36.6], [-9.09, 0.22, 36.35], [-8.09, 7.38, 34.2], [-11.08, 7.38, 34.28], [-10.08, 5.95, 31.86], [-9.09, 0.22, 31.86], [-8.06, 7.34, 29.51], [-11.07, 7.37, 29.51], [-10.0, 6.04, 27.06], [-9.07, 0.23, 27.46]], "relaxed_positions_A": [[-5.97, 8.5, 6.6], [-7.95, 6.03, 6.61], [-7.96, 1.64, 7.0], [-5.97, 3.56, 6.96], [-7.96, 1.76, 9.65], [-5.97, 7.91, 9.72], [-5.97, 3.68, 9.71], [-7.96, 5.53, 9.89], [-5.97, 3.67, 12.5], [-7.96, 1.23, 12.68], [-7.96, 5.53, 12.68], [-5.97, 7.38, 12.87], [-7.96, 5.51, 15.41], [-5.97, 3.07, 15.6], [-5.97, 7.37, 15.6], [-7.96, 0.63, 15.78], [-5.97, 7.36, 18.32], [-7.96, 4.91, 18.51], [-7.96, 0.61, 18.51], [-5.97, 2.47, 18.69], [-7.95, 0.61, 21.23], [-5.94, 6.8, 21.49], [-5.98, 2.42, 21.36], [-7.86, 4.35, 21.55], [-6.13, 2.43, 24.77], [-8.12, 8.57, 24.27], [-7.95, 4.56, 24.22], [-5.92, 6.27, 24.91], [-1.99, 8.5, 6.6], [-3.97, 6.03, 6.61], [-3.98, 1.64, 7.0], [-1.99, 3.56, 6.96], [-3.98, 1.76, 9.65], [-1.99, 7.91, 9.72], [-1.99, 3.68, 9.71], [-3.98, 5.53, 9.89], [-1.99, 3.67, 12.5], [-3.98, 1.23, 12.68], [-3.98, 5.53, 12.68], [-1.99, 7.38, 12.87], [-3.98, 5.51, 15.41], [-1.99, 3.07, 15.6], [-1.99, 7.37, 15.6], [-3.98, 0.63, 15.78], [-1.99, 7.36, 18.32], [-3.98, 4.91, 18.51], [-3.98, 0.61, 18.51], [-1.99, 2.47, 18.69], [-3.98, 0.61, 21.26], [-1.97, 6.72, 21.53], [-1.96, 2.48, 21.45], [-4.04, 4.29, 21.66], [-1.98, 2.41, 24.16], [-3.78, 0.01, 24.34], [-4.08, 4.14, 24.36], [-2.1, 5.82, 25.07], [-9.95, 8.5, 6.6], [-11.93, 6.03, 6.61], [-11.94, 1.64, 7.0], [-9.95, 3.56, 6.96], [-11.94, 1.76, 9.65], [-9.95, 7.91, 9.72], [-9.95, 3.68, 9.71], [-0.0, 5.53, 9.89], [-9.95, 3.67, 12.5], [-11.94, 1.23, 12.68], [-11.94, 5.53, 12.68], [-9.95, 7.38, 12.87], [-11.94, 5.51, 15.41], [-9.95, 3.07, 15.6], [-9.95, 7.37, 15.6], [-11.94, 0.63, 15.78], [-9.95, 7.36, 18.32], [-11.94, 4.91, 18.51], [-11.94, 0.61, 18.51], [-9.95, 2.47, 18.69], [-11.92, 0.61, 21.23], [-9.96, 6.73, 21.3], [-9.94, 2.51, 21.45], [-0.0, 4.3, 21.66], [-9.73, 2.52, 24.12], [-11.86, 0.05, 24.18], [-11.83, 4.18, 24.56], [-10.03, 6.18, 24.24], [-0.17, 0.21, 36.44], [-11.12, 3.08, 36.2], [-10.13, 1.64, 34.04], [-1.17, 1.64, 34.13], [-0.18, 0.21, 31.7], [-11.12, 3.08, 31.7], [-10.1, 1.69, 29.49], [-1.16, 1.69, 29.43], [-0.11, 0.32, 27.32], [-11.2, 3.27, 27.2], [-6.14, 0.21, 36.44], [-5.16, 3.08, 36.2], [-4.16, 1.64, 34.04], [-7.14, 1.64, 34.13], [-6.15, 0.21, 31.7], [-5.15, 3.08, 31.7], [-4.15, 1.67, 29.43], [-7.11, 1.64, 29.35], [-6.1, 0.24, 27.13], [-4.96, 3.22, 27.0], [-2.16, 3.08, 36.44], [-1.18, 5.94, 36.2], [-0.18, 4.51, 34.04], [-3.16, 4.51, 34.13], [-2.17, 3.08, 31.7], [-1.17, 5.94, 31.7], [-0.19, 4.57, 29.35], [-3.19, 4.48, 29.34], [-2.16, 3.01, 27.01], [-0.93, 6.26, 27.14], [-8.13, 3.08, 36.44], [-7.15, 5.94, 36.2], [-6.15, 4.51, 34.04], [-9.13, 4.51, 34.13], [-8.14, 3.08, 31.7], [-7.14, 5.94, 31.7], [-6.16, 4.46, 29.32], [-9.09, 4.5, 29.33], [-8.33, 2.91, 27.0], [-7.22, 5.62, 27.0], [-4.15, 5.94, 36.44], [-3.17, 0.21, 36.2], [-2.17, 7.38, 34.04], [-5.15, 7.37, 34.13], [-4.16, 5.94, 31.7], [-3.16, 0.21, 31.7], [-2.17, 7.38, 29.47], [-5.17, 7.38, 29.37], [-4.07, 6.02, 27.1], [-3.13, 0.21, 27.42], [-10.12, 5.94, 36.44], [-9.14, 0.21, 36.2], [-8.14, 7.38, 34.04], [-11.12, 7.37, 34.13], [-10.13, 5.94, 31.7], [-9.13, 0.21, 31.7], [-8.1, 7.32, 29.41], [-11.11, 7.38, 29.42], [-10.03, 6.05, 26.98], [-9.08, 0.23, 27.43]], "largest_force_eV_per_A": 0.03}, "notes_on_the_results": {"warnings": ["The Fermi level has reached r²SCAN's own conduction band, whose carriers hold it back, so the barriers are less sure. The edges are read just behind the relaxed atoms."]}, "run_times": ["structure search with the learned potential PET-MAD and D3 (144 atoms): 144 s on 16 vCPUs (AMD EPYC).", "r²SCAN+rVV10 potentials and edges of a bulk crystal in our DFT code (4 atoms): 4 s on 16 vCPUs (AMD EPYC).", "HSE06 band edges of a bulk crystal in our DFT code (4 atoms): 20 s on 16 vCPUs (AMD EPYC).", "r²SCAN+rVV10 relaxation of a slab in our DFT code, 3 runs (60 to 144 atoms): 84 to 618 s each on 16 vCPUs (AMD EPYC).", "r²SCAN+rVV10 single point of a slab in our DFT code (144 atoms): 565 s on 60 vCPUs (Intel Xeon).", "r²SCAN+rVV10 single point of a slab in our DFT code, 2 runs (60 to 84 atoms): 96 to 119 s each on 16 vCPUs (AMD EPYC)."]}